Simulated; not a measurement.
{"material": "Pmn2₁ AgCu₂PS₄(010) on P6₃/mmc LiO(10-10)", "family": "junctions of semiconductors and insulators", "design": {"substrate": "LiO", "film": "AgCu2PS4", "fit": 1}, "method": "One abrupt interface between two stoichiometric slabs in vacuum, at 0 K, with the film strained to the substrate. Indices are on the axes of each space group's standard setting. Each crystal was relaxed beforehand in r²SCAN+rVV10 in VASP. The learned potential PET-MAD ranked its faces and endings, and with D3 chose the arrangement, and but for magnetic metals and some other magnets set the film's thinning and inner displacements and each slab's far face, which DFT holds as they are. r²SCAN+rVV10 in our DFT code (PAW, 480 eV, dipole correction) relaxed up to 6 Å on each side of the interface, and the same atoms of each slab alone, for up to three pairs of endings. The values are those of the pair with the highest work of separation less the cost of its two cuts, which is the potential's less what the bare slabs gain in DFT. Band edges are those of the unstrained bulk crystals in HSE06, plus any spin–orbit shift from r²SCAN in VASP, lined up by the atoms' potentials in each slab's middle, and followed to the interface along any field there.", "check_against_measurements": {"summary": "The valence offsets were compared with published measurements on 103 pairs, whatever face was measured, and the conduction offsets on 40, many of them derived from measured gaps. They were 0.91 and 0.93 eV off (root mean square). Half of the valence offsets were within 0.38 eV, but 19 missed by over 1 eV, and the worst by 3.9 eV. Sorted afterwards, those with a face that is said to be made neutral by a partly filled plane, or with a warning of a field, did no better than predicting no change, and those with a gap of over 6 eV were about 1.2 eV off. The work and the dipole are unchecked. About a fifth of the library was added after this comparison: most of its magnets, ordered alloys and semimetals, every crystal of over 24 atoms, and those with Pr, Nd or a noble gas.", "properties": {"valence offset": {"bar": "missed, with a mean error in a change of 0.92 eV, against a bar of 0.35 and 1.76 for predicting no change", "least_change_taken_as_resolved": "0.95 eV"}, "conduction offset": {"bar": "missed, with a mean error in a change of 0.70 eV, against a bar of 0.35 and 1.42 for predicting no change", "least_change_taken_as_resolved": "0.95 eV"}}}, "warnings": ["Nothing tests how far the two crystals would react in time, or whether this interface could be grown. Other faces, endings or oxygen contents can give very different values."], "substrate": {"formula": "LiO", "space_group": "P6_3/mmc", "lattice_lengths_A": [3.1, 3.1, 7.562], "face": "(10-10)", "cells_in_the_ending": 1, "outer_planes_before_relaxing": "Li, O₂ at 0.9 Å, Li₂ at 1.8 Å, LiO₂ at 2.7 Å", "on_the_relaxed_bare_face": "each element's outermost atom lies at a depth of 0.0 Å for Li and 0.7 Å for O", "hse06_gap_eV": 4.36, "r2scan_rvv10_gap_without_spin_orbit_coupling_eV": 2.72, "spin_orbit_coupling_included": false, "bare_ionisation_energy_eV": 4.74, "bare_electron_affinity_eV": 0.38}, "film": {"formula": "AgCu2PS4", "space_group": "Pmn2_1", "lattice_lengths_A": [7.581, 6.244, 6.148], "face": "(010)", "cells_in_the_ending": 1, "outer_planes_before_relaxing": "Cu₂S₂, PS at 0.8 Å, AgS at 1.2 Å, AgS at 3.0 Å", "on_the_relaxed_bare_face": "each element's outermost atom lies at a depth of 0.0 Å for S, 0.7 Å for Cu, 0.9 Å for P and 1.2 Å for Ag", "note": "The lattice lengths are the unstrained crystal's, and the bare levels the strained film's.", "hse06_gap_eV": 2.49, "r2scan_rvv10_gap_without_spin_orbit_coupling_eV": 1.58, "spin_orbit_coupling_included": true, "bare_ionisation_energy_eV": 5.96, "bare_electron_affinity_eV": 3.46}, "fit": "1 cell of AgCu₂PS₄(010) on 2 of LiO(10-10), with [001] along [1-210], in 46.9 Å² and 144 atoms; the film is strained by +0.9% and −0.2% in the plane and −0.2% along its normal", "values": {"valence_offset_eV": -1.03, "conduction_offset_eV": -2.9, "work_of_separation_J_per_m2": 0.24, "shortest_distance_across_A": 2.5, "interface_dipole_eV": 0.19, "alignment": "staggered (type II), with the lower conduction edge in AgCu₂PS₄ and the higher valence edge in LiO"}, "standard_errors": {}, "definitions": {"valence_offset_eV": "The film's valence edge less the substrate's.", "conduction_offset_eV": "The film's conduction edge less the substrate's.", "work_of_separation_J_per_m2": "The energy to part the interface into two relaxed slabs, with the film still strained.", "shortest_distance_across_A": "The shortest distance between an atom of the substrate and one of the film.", "interface_dipole_eV": "How far joining raises the film's levels against the substrate's, from where a common vacuum level puts them."}, "search": ["the learned potential PET-MAD, with D3's dispersion, relaxed 32 placings, and has a work of separation of 0.46 J/m² for this one", "LiO ends, before relaxing and in one cell of its face, in Li, O₂ at 0.9 Å, Li₂ at 1.8 Å, LiO₂ at 2.7 Å", "AgCu₂PS₄ ends, before relaxing and in one cell of its face, in Cu₂S₂, PS at 0.8 Å, AgS at 1.2 Å, AgS at 3.0 Å"], "other_endings": [], "bonding": "shortest distance across 2.50 Å (S–Li, the film's atom first); contacts within 1.17 times their covalent radii and 0.7 Å of both atoms' shortest: S–Li 2.1 per nm² at 2.50 Å", "structure": {"cell_A": [[6.201, 0.0, 0.0], [0.0, 7.562, 0.0], [0.0, 0.0, 50.4]], "symbols": "Li O O Li Li Li O O Li O O Li Li Li O O Li O O Li Li Li O O Li O O Li Li Li O O Li O O Li Li Li O O Li O O Li Li O O Li Li O O Li Li Li O O Li O O Li Li Li O O Li O O Li Li Li O O Li O O Li Li Li O O Li O O Li Li Li O O Li O O Li Li O O Li S S Cu Cu S P Ag S S Ag P S Cu Cu S S S S Cu Cu S P Ag S S Ag P S Cu Cu S S S S Cu Cu S P Ag S S Ag P S Cu Cu S S", "substrate_atoms": 96, "positions_from_the_learned_potential_A": [[1.56, 5.67, 7.46], [0.01, 4.9, 8.18], [0.01, 6.44, 8.17], [1.55, 0.04, 9.14], [1.54, 3.74, 9.15], [3.1, 5.67, 9.96], [3.1, 2.65, 9.89], [3.1, 1.13, 9.89], [1.55, 1.89, 10.79], [1.55, 4.91, 10.83], [1.55, 6.43, 10.83], [3.1, 0.03, 11.71], [3.1, 3.76, 11.72], [1.55, 5.67, 12.6], [1.55, 2.66, 12.6], [1.55, 1.12, 12.6], [0.0, 1.89, 13.5], [0.0, 4.9, 13.5], [0.0, 6.44, 13.5], [1.55, 0.0, 14.39], [1.55, 3.78, 14.39], [3.1, 5.67, 15.29], [3.1, 2.66, 15.29], [3.1, 1.12, 15.29], [1.55, 1.89, 16.18], [1.55, 4.9, 16.18], [1.55, 6.44, 16.18], [3.1, 0.0, 17.08], [3.1, 3.78, 17.08], [1.55, 5.67, 17.97], [1.55, 2.66, 17.97], [1.55, 1.12, 17.97], [6.2, 1.89, 18.85], [0.0, 4.91, 18.87], [0.0, 6.43, 18.87], [1.55, 7.54, 19.77], [1.54, 3.81, 19.78], [3.1, 5.67, 20.71], [3.1, 2.65, 20.61], [3.1, 1.13, 20.62], [1.55, 1.89, 21.5], [1.55, 4.92, 21.58], [1.55, 6.44, 21.58], [0.0, 7.55, 22.39], [6.2, 3.8, 22.36], [1.57, 2.67, 23.23], [1.56, 1.14, 23.26], [0.01, 1.9, 24.1], [4.66, 5.67, 7.46], [3.11, 4.9, 8.18], [3.11, 6.44, 8.17], [4.65, 0.04, 9.14], [4.64, 3.74, 9.15], [0.0, 5.67, 9.96], [6.2, 2.65, 9.89], [0.0, 1.13, 9.89], [4.65, 1.89, 10.79], [4.65, 4.91, 10.83], [4.65, 6.43, 10.83], [0.0, 0.03, 11.71], [6.2, 3.76, 11.72], [4.65, 5.67, 12.6], [4.65, 2.66, 12.6], [4.65, 1.12, 12.6], [3.1, 1.89, 13.5], [3.1, 4.9, 13.5], [3.1, 6.44, 13.5], [4.65, 0.0, 14.39], [4.65, 3.78, 14.39], [6.2, 5.67, 15.29], [6.2, 2.66, 15.29], [6.2, 1.12, 15.29], [4.65, 1.89, 16.18], [4.65, 4.9, 16.18], [4.65, 6.44, 16.18], [6.2, 0.0, 17.08], [6.2, 3.78, 17.08], [4.65, 5.67, 17.97], [4.65, 2.66, 17.97], [4.65, 1.12, 17.97], [3.1, 1.89, 18.85], [3.1, 4.91, 18.87], [3.1, 6.43, 18.87], [4.64, 7.54, 19.77], [4.64, 3.81, 19.78], [6.2, 5.68, 20.71], [6.2, 2.65, 20.62], [6.2, 1.14, 20.62], [4.65, 1.89, 21.51], [4.65, 4.92, 21.58], [4.65, 6.44, 21.59], [3.1, 0.0, 22.36], [3.09, 3.77, 22.36], [4.64, 2.66, 23.27], [4.64, 1.14, 23.27], [3.09, 1.88, 24.14], [3.33, 6.62, 42.93], [3.32, 3.27, 42.94], [1.24, 6.72, 42.16], [1.24, 3.15, 42.17], [6.17, 4.93, 42.45], [4.1, 4.94, 42.05], [4.12, 1.17, 41.7], [0.45, 1.15, 41.55], [3.62, 4.93, 39.99], [1.07, 4.93, 39.99], [1.03, 1.15, 39.55], [3.09, 1.14, 39.35], [4.17, 6.78, 38.81], [4.17, 3.07, 38.83], [0.24, 7.02, 38.66], [0.24, 2.85, 38.66], [3.35, 6.6, 36.66], [3.35, 3.25, 36.66], [1.09, 6.83, 36.52], [1.09, 3.03, 36.52], [6.19, 4.93, 35.93], [4.13, 4.93, 35.72], [4.18, 1.15, 35.47], [0.48, 1.15, 35.38], [3.58, 4.93, 33.72], [1.08, 4.93, 33.63], [1.03, 1.15, 33.38], [3.09, 1.15, 33.17], [4.19, 6.81, 32.57], [4.19, 3.05, 32.58], [0.25, 7.03, 32.44], [0.25, 2.82, 32.43], [3.37, 6.64, 30.43], [3.35, 3.25, 30.42], [1.09, 6.8, 30.3], [1.08, 3.0, 30.31], [0.0, 4.91, 29.71], [4.14, 4.94, 29.53], [4.22, 1.17, 29.13], [0.57, 1.12, 29.14], [3.55, 4.98, 27.53], [1.06, 5.16, 27.41], [0.99, 1.2, 27.1], [3.06, 1.19, 26.63], [4.35, 6.97, 26.92], [4.3, 2.96, 26.96], [0.2, 7.15, 26.1], [0.22, 2.94, 26.32]], "relaxed_positions_A": [[1.56, 5.67, 7.46], [0.01, 4.9, 8.18], [0.01, 6.44, 8.17], [1.55, 0.04, 9.14], [1.54, 3.74, 9.15], [3.1, 5.67, 9.96], [3.1, 2.65, 9.89], [3.1, 1.13, 9.89], [1.55, 1.89, 10.79], [1.55, 4.91, 10.83], [1.55, 6.43, 10.83], [3.1, 0.03, 11.71], [3.1, 3.76, 11.72], [1.55, 5.67, 12.6], [1.55, 2.66, 12.6], [1.55, 1.12, 12.6], [0.0, 1.89, 13.5], [0.0, 4.9, 13.5], [0.0, 6.44, 13.5], [1.55, 0.0, 14.39], [1.55, 3.78, 14.39], [3.1, 5.67, 15.29], [3.1, 2.66, 15.29], [3.1, 1.12, 15.29], [1.55, 1.89, 16.18], [1.55, 4.9, 16.18], [1.55, 6.44, 16.18], [3.1, 0.0, 17.08], [3.1, 3.78, 17.08], [1.55, 5.67, 17.97], [1.55, 2.66, 17.97], [1.55, 1.12, 17.97], [6.2, 1.89, 18.86], [-0.0, 4.91, 18.88], [-0.0, 6.44, 18.88], [1.55, 7.55, 19.76], [1.55, 3.81, 19.76], [3.1, 5.68, 20.7], [3.11, 2.66, 20.63], [3.1, 1.13, 20.64], [1.55, 1.9, 21.51], [1.55, 4.93, 21.6], [1.55, 6.44, 21.6], [0.0, 7.53, 22.35], [6.21, 3.84, 22.33], [1.56, 2.69, 23.26], [1.55, 1.15, 23.31], [0.01, 1.92, 24.03], [4.66, 5.67, 7.46], [3.11, 4.9, 8.18], [3.11, 6.44, 8.17], [4.65, 0.04, 9.14], [4.64, 3.74, 9.15], [0.0, 5.67, 9.96], [6.2, 2.65, 9.89], [0.0, 1.13, 9.89], [4.65, 1.89, 10.79], [4.65, 4.91, 10.83], [4.65, 6.43, 10.83], [0.0, 0.03, 11.71], [6.2, 3.76, 11.72], [4.65, 5.67, 12.6], [4.65, 2.66, 12.6], [4.65, 1.12, 12.6], [3.1, 1.89, 13.5], [3.1, 4.9, 13.5], [3.1, 6.44, 13.5], [4.65, 0.0, 14.39], [4.65, 3.78, 14.39], [6.2, 5.67, 15.29], [6.2, 2.66, 15.29], [6.2, 1.12, 15.29], [4.65, 1.89, 16.18], [4.65, 4.9, 16.18], [4.65, 6.44, 16.18], [6.2, 0.0, 17.08], [6.2, 3.78, 17.08], [4.65, 5.67, 17.97], [4.65, 2.66, 17.97], [4.65, 1.12, 17.97], [3.1, 1.89, 18.86], [3.1, 4.91, 18.88], [3.1, 6.44, 18.88], [4.65, 7.55, 19.77], [4.65, 3.8, 19.77], [6.2, 5.68, 20.7], [6.19, 2.66, 20.64], [6.2, 1.13, 20.64], [4.65, 1.9, 21.54], [4.65, 4.93, 21.61], [4.65, 6.44, 21.61], [3.09, -0.03, 22.34], [3.09, 3.82, 22.34], [4.63, 2.69, 23.33], [4.64, 1.15, 23.33], [3.08, 1.9, 24.08], [3.34, 6.61, 42.96], [3.34, 3.26, 42.97], [1.26, 6.71, 42.19], [1.26, 3.14, 42.19], [6.18, 4.93, 42.48], [4.11, 4.93, 42.07], [4.13, 1.16, 41.72], [0.46, 1.15, 41.57], [3.63, 4.92, 40.01], [1.08, 4.93, 40.01], [1.04, 1.14, 39.58], [3.11, 1.14, 39.37], [4.18, 6.78, 38.84], [4.19, 3.06, 38.85], [0.26, 7.01, 38.68], [0.26, 2.84, 38.68], [3.37, 6.6, 36.69], [3.37, 3.25, 36.69], [1.1, 6.82, 36.55], [1.1, 3.02, 36.55], [6.2, 4.92, 35.95], [4.14, 4.92, 35.75], [4.19, 1.14, 35.49], [0.5, 1.14, 35.4], [3.6, 4.92, 33.74], [1.09, 4.92, 33.66], [1.04, 1.14, 33.4], [3.1, 1.14, 33.2], [4.2, 6.8, 32.6], [4.21, 3.04, 32.6], [0.27, 7.03, 32.46], [0.27, 2.81, 32.46], [3.38, 6.63, 30.45], [3.37, 3.23, 30.45], [1.11, 6.8, 30.32], [1.1, 2.99, 30.32], [0.01, 4.9, 29.74], [4.15, 4.93, 29.54], [4.18, 1.16, 29.13], [0.54, 1.11, 29.18], [3.56, 4.95, 27.54], [1.05, 5.07, 27.4], [0.98, 1.16, 27.13], [3.06, 1.16, 26.7], [4.34, 6.95, 26.9], [4.31, 2.94, 26.92], [0.23, 7.09, 26.15], [0.24, 2.89, 26.32]], "largest_force_eV_per_A": 0.025}, "run_times": ["structure search with the learned potential PET-MAD and D3 (144 atoms): 330 s on 16 vCPUs (AMD EPYC).", "r²SCAN+rVV10 potentials and edges of a bulk crystal in our DFT code, 2 runs (8 to 16 atoms): 4 to 9 s each on 16 vCPUs (AMD EPYC).", "HSE06 band edges of a bulk crystal in our DFT code, 2 runs (8 to 16 atoms): 3 to 15 s each on 16 vCPUs (AMD EPYC).", "r²SCAN+rVV10 relaxation of a slab in our DFT code, 3 runs (48 to 144 atoms): 48 to 257 s each on 16 vCPUs (Intel Xeon).", "r²SCAN+rVV10 single point of a slab in our DFT code, 3 runs (48 to 144 atoms): 44 to 141 s each on 16 vCPUs (Intel Xeon)."]}